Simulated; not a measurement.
{"material": "Cmcm Ta₃N₅(110) on P4/nmm BiOF(001)", "family": "junctions of semiconductors and insulators", "design": {"substrate": "BiOF", "film": "Ta3N5", "fit": 1}, "method": "One abrupt interface between two stoichiometric slabs in vacuum, at 0 K, with the film strained to the substrate. Indices are on the axes of each space group's standard setting. Each crystal was relaxed beforehand in r²SCAN+rVV10 in VASP. The learned potential PET-MAD ranked its faces and endings, and with D3 chose the arrangement, and but for magnetic metals and some other magnets set the film's thinning and inner displacements and each slab's far face, which DFT holds as they are. r²SCAN+rVV10 in our DFT code (PAW, 480 eV, dipole correction) relaxed up to 6 Å on each side of the interface, and the same atoms of each slab alone, for up to three pairs of endings. The values are those of the pair with the highest work of separation less the cost of its two cuts, which is the potential's less what the bare slabs gain in DFT. Band edges are those of the unstrained bulk crystals in HSE06, plus any spin–orbit shift, lined up by the atoms' potentials in each slab's middle, and followed to the interface along any field there. The spin–orbit shifts of BiOF are HSE06's own, on that build. They're how far the whole zone's edges move, against the mean potential, when the coupling is turned on. The spin–orbit shifts of Ta₃N₅ are from r²SCAN in VASP.", "check_against_measurements": {"summary": "The valence offsets were compared with published measurements on 103 pairs, whatever face was measured, and the conduction offsets on 40, many of them derived from measured gaps. They were 0.91 and 0.93 eV off (root mean square). Half of the valence offsets were within 0.38 eV, but 19 missed by over 1 eV, and the worst by 3.9 eV. Sorted afterwards, those with a face that is said to be made neutral by a partly filled plane, or with a warning of a field, did no better than predicting no change, and those with a gap of over 6 eV were about 1.2 eV off. The work and the dipole are unchecked. About a fifth of the library was added after this comparison: most of its magnets, ordered alloys and semimetals, every crystal of over 24 atoms, and those with Pr, Nd or a noble gas.", "properties": {"valence offset": {"bar": "missed, with a mean error in a change of 0.92 eV, against a bar of 0.35 and 1.76 for predicting no change", "least_change_taken_as_resolved": "0.95 eV"}, "conduction offset": {"bar": "missed, with a mean error in a change of 0.70 eV, against a bar of 0.35 and 1.42 for predicting no change", "least_change_taken_as_resolved": "0.95 eV"}}}, "known_limit": "Our DFT code often warns that a k-mesh, which is shifted off Γ, lacks the crystal's symmetry. For 107 bulk crystals with that warning, the HSE06 gaps were within 0.1 eV of VASP's. Its effect on the slabs is untested.", "warnings": ["Nothing tests how far the two crystals would react in time, or whether this interface could be grown. Other faces, endings or oxygen contents can give very different values."], "caution": "Some of these results are doubtful; see the notes after them.", "substrate": {"formula": "BiOF", "space_group": "P4/nmm", "lattice_lengths_A": [3.729, 3.729, 6.179], "face": "(001)", "cells_in_the_ending": 1, "outer_planes_before_relaxing": "F, Bi at 0.8 Å, O₂ at 2.1 Å", "on_the_relaxed_bare_face": "each element's outermost atom lies at a depth of 0.0 Å for F, 0.8 Å for Bi and 2.1 Å for O", "hse06_gap_eV": 4.09, "r2scan_rvv10_gap_without_spin_orbit_coupling_eV": 3.78, "spin_orbit_coupling_included": true, "bare_ionisation_energy_eV": 7.46, "bare_electron_affinity_eV": 3.37}, "film": {"formula": "Ta3N5", "space_group": "Cmcm", "lattice_lengths_A": [3.874, 10.24, 10.272], "face": "(110)", "cells_in_the_ending": 1, "outer_planes_before_relaxing": "N₃, Ta₃ at 0.6 Å, N₂ at 0.9 Å, N₂ at 1.3 Å", "on_the_relaxed_bare_face": "each element's outermost atom lies at a depth of 0.0 Å for N and 0.5 Å for Ta", "note": "The lattice lengths are the unstrained crystal's, and the bare levels the strained film's.", "hse06_gap_eV": 2.23, "r2scan_rvv10_gap_without_spin_orbit_coupling_eV": 1.58, "spin_orbit_coupling_included": true, "bare_ionisation_energy_eV": 6.08, "bare_electron_affinity_eV": 3.86}, "fit": "1 cell of Ta₃N₅(110) on 4 of BiOF(001), with [1-10] along [110], in 55.6 Å² and 184 atoms; the film is strained by +2.7% and −3.7% in the plane and +1.1% along its normal", "values": {"valence_offset_eV": 2.32, "conduction_offset_eV": 0.47, "work_of_separation_J_per_m2": 0.96, "shortest_distance_across_A": 2.15, "interface_dipole_eV": 0.95, "alignment": "staggered (type II), with the lower conduction edge in BiOF and the higher valence edge in Ta₃N₅"}, "standard_errors": {}, "definitions": {"valence_offset_eV": "The film's valence edge less the substrate's.", "conduction_offset_eV": "The film's conduction edge less the substrate's.", "work_of_separation_J_per_m2": "The energy to part the interface into two relaxed slabs, with the film still strained.", "shortest_distance_across_A": "The shortest distance between an atom of the substrate and one of the film.", "interface_dipole_eV": "How far joining raises the film's levels against the substrate's, from where a common vacuum level puts them."}, "search": ["the learned potential PET-MAD, with D3's dispersion, relaxed 32 placings, and has a work of separation of 1.07 J/m² for this one", "BiOF ends, before relaxing and in one cell of its face, in F, Bi at 0.8 Å, O₂ at 2.1 Å", "Ta₃N₅ ends, before relaxing and in one cell of its face, in N₃, Ta₃ at 0.6 Å, N₂ at 0.9 Å, N₂ at 1.3 Å"], "other_endings": [], "bonding": "shortest distance across 2.15 Å (Ta–F, the film's atom first); contacts within 1.17 times their covalent radii and 0.7 Å of both atoms' shortest: Ta–F 5.4 per nm² at 2.15–2.28 Å", "structure": {"cell_A": [[3.729, 3.729, 0.0], [-7.458, 7.458, 0.0], [0.0, 0.0, 56.0]], "symbols": "F Bi O O Bi F F Bi O O Bi F F Bi O O Bi F F Bi O O Bi F F Bi O O Bi F F Bi O O Bi F F Bi O O Bi F F Bi O O Bi F F Bi O O Bi F F Bi O O Bi F F Bi O O Bi F F Bi O O Bi F N N N Ta Ta Ta N N N N Ta Ta Ta N N N N N N Ta Ta Ta N N N N Ta Ta Ta N N N N N N Ta Ta Ta N N N N Ta Ta Ta N N N N N N Ta Ta Ta N N N N Ta Ta Ta N N N N N N Ta Ta Ta N N N N Ta Ta Ta N N N N N N Ta Ta Ta N N N N Ta Ta Ta N N N N N N Ta Ta Ta N N N N Ta Ta Ta N N N", "substrate_atoms": 72, "positions_from_the_learned_potential_A": [[-1.73, 3.9, 6.7], [-3.83, 5.47, 7.53], [-0.02, 7.44, 8.83], [-1.88, 5.58, 8.84], [-1.91, 3.67, 10.12], [-3.68, 5.67, 11.0], [-1.86, 3.73, 12.88], [-3.73, 5.59, 13.73], [-3.73, 3.73, 15.02], [-1.86, 5.59, 15.02], [-1.86, 3.73, 16.32], [-3.73, 5.59, 17.17], [-1.89, 4.05, 19.06], [-3.65, 5.64, 19.91], [-3.69, 3.82, 21.19], [-1.82, 5.66, 21.21], [-1.87, 3.72, 22.47], [-3.14, 5.57, 23.69], [-1.73, 7.63, 6.7], [-3.83, 9.2, 7.53], [-3.74, 7.44, 8.83], [-1.88, 9.3, 8.84], [-1.91, 7.4, 10.12], [-3.68, 9.4, 11.0], [-1.86, 7.46, 12.88], [-3.73, 9.32, 13.73], [-3.73, 7.46, 15.02], [-5.59, 5.59, 15.02], [-1.86, 7.46, 16.32], [-3.73, 9.32, 17.17], [-1.99, 7.41, 19.12], [-3.72, 9.38, 19.93], [-3.77, 7.38, 21.4], [-1.92, 9.29, 21.3], [-1.86, 7.45, 22.59], [-4.11, 9.03, 23.49], [-5.46, 7.63, 6.7], [-0.1, 1.75, 7.53], [-3.74, 11.16, 8.83], [1.84, 1.85, 8.84], [-5.64, 7.4, 10.12], [0.05, 1.94, 11.0], [-5.59, 7.46, 12.88], [0.0, 1.86, 13.73], [0.0, 0.0, 15.02], [1.86, 1.86, 15.02], [-5.59, 7.46, 16.32], [0.0, 1.86, 17.17], [-5.83, 7.27, 19.13], [0.06, 1.87, 19.92], [3.7, 3.71, 21.26], [1.8, 1.82, 21.34], [-5.65, 7.41, 22.5], [-0.05, 2.51, 23.67], [2.0, 3.9, 6.7], [-0.1, 5.47, 7.53], [-0.02, 3.71, 8.83], [1.84, 5.58, 8.84], [1.82, 3.67, 10.12], [0.05, 5.67, 11.0], [1.86, 3.73, 12.88], [0.0, 5.59, 13.73], [0.0, 3.73, 15.02], [1.86, 5.59, 15.02], [1.86, 3.73, 16.32], [0.0, 5.59, 17.17], [2.06, 3.52, 19.1], [-0.01, 5.65, 19.92], [0.05, 3.78, 21.14], [-1.78, 1.93, 21.13], [1.79, 3.81, 22.57], [0.31, 5.72, 23.11], [-0.85, 2.23, 49.3], [-3.46, 4.84, 49.29], [-5.39, 7.76, 49.0], [-1.58, 4.11, 48.78], [-3.57, 6.8, 48.62], [1.1, 2.12, 48.62], [0.43, 4.25, 48.45], [-1.44, 6.12, 48.44], [2.84, 3.06, 48.1], [-2.63, 8.53, 48.09], [-0.8, 7.73, 47.77], [2.04, 4.89, 47.78], [-6.44, 6.71, 47.52], [-2.38, 3.31, 47.26], [0.54, 1.39, 47.01], [-4.3, 6.23, 47.01], [1.84, 4.92, 45.67], [-0.78, 7.53, 45.67], [-6.46, 6.7, 45.41], [-2.47, 3.22, 45.23], [-4.38, 5.93, 45.02], [0.24, 1.32, 45.02], [-0.52, 3.21, 44.65], [-2.48, 5.17, 44.65], [1.88, 2.08, 44.36], [-3.61, 7.57, 44.35], [-1.71, 6.81, 44.01], [1.11, 3.99, 44.01], [-3.63, 9.53, 43.8], [0.35, 6.04, 43.67], [3.27, 4.11, 43.4], [-1.59, 8.96, 43.41], [0.9, 3.98, 42.0], [-1.71, 6.59, 42.0], [-3.65, 9.51, 41.74], [0.33, 6.02, 41.6], [-1.59, 8.75, 41.39], [3.05, 4.11, 41.39], [-1.45, 2.28, 41.04], [-3.41, 4.25, 41.05], [0.95, 1.15, 40.7], [-4.54, 6.63, 40.69], [-2.65, 5.87, 40.35], [0.18, 3.05, 40.35], [-4.56, 8.59, 40.14], [-0.58, 5.11, 40.01], [2.33, 3.18, 39.74], [-2.52, 8.03, 39.75], [-0.03, 3.05, 38.34], [-2.64, 5.66, 38.33], [-4.58, 8.57, 38.07], [-0.6, 5.09, 37.94], [-2.52, 7.81, 37.73], [2.12, 3.17, 37.73], [1.35, 5.08, 37.38], [-0.62, 7.05, 37.39], [0.01, 0.22, 37.04], [-5.48, 5.7, 37.02], [-3.58, 4.94, 36.69], [-0.76, 2.12, 36.69], [-5.5, 7.66, 36.48], [-1.52, 4.18, 36.35], [1.4, 2.24, 36.08], [-3.46, 7.1, 36.08], [-0.96, 2.12, 34.67], [-3.58, 4.72, 34.67], [-5.52, 7.64, 34.41], [-1.53, 4.16, 34.28], [-3.45, 6.88, 34.07], [1.18, 2.24, 34.07], [0.42, 4.15, 33.72], [-1.55, 6.12, 33.73], [2.81, 3.01, 33.38], [-2.68, 8.49, 33.36], [-0.79, 7.73, 33.03], [2.04, 4.91, 33.03], [-6.43, 6.73, 32.82], [-2.45, 3.24, 32.68], [0.46, 1.31, 32.42], [-4.39, 6.16, 32.42], [1.83, 4.91, 31.01], [-0.78, 7.52, 31.01], [-6.45, 6.7, 30.75], [-2.47, 3.22, 30.62], [-4.39, 5.95, 30.41], [0.25, 1.31, 30.4], [-0.51, 3.22, 30.1], [-2.48, 5.19, 30.11], [1.88, 2.07, 29.75], [-3.62, 7.57, 29.74], [-1.73, 6.82, 29.39], [1.12, 3.96, 29.39], [-3.62, 9.53, 29.16], [0.36, 6.05, 29.02], [3.26, 4.1, 28.76], [-1.59, 8.96, 28.76], [0.84, 3.92, 27.41], [-1.77, 6.54, 27.41], [-3.69, 9.46, 27.11], [0.3, 5.99, 26.95], [-1.55, 8.75, 26.67], [3.06, 4.15, 26.67], [-1.48, 2.24, 26.36], [-3.45, 4.21, 26.37], [0.97, 1.09, 25.99], [-4.61, 6.66, 25.97], [-2.55, 5.89, 25.78], [0.22, 3.14, 25.78], [-4.49, 8.66, 25.56], [-0.73, 4.96, 25.48], [2.21, 3.18, 25.15], [-2.52, 7.9, 25.15]], "relaxed_positions_A": [[-1.73, 3.9, 6.7], [-3.83, 5.47, 7.53], [-0.02, 7.44, 8.83], [-1.88, 5.58, 8.84], [-1.91, 3.67, 10.12], [-3.68, 5.67, 11.0], [-1.86, 3.73, 12.88], [-3.73, 5.59, 13.73], [-3.73, 3.73, 15.02], [-1.86, 5.59, 15.02], [-1.86, 3.73, 16.32], [-3.73, 5.59, 17.17], [-1.84, 3.93, 19.01], [-3.7, 5.61, 19.91], [-3.68, 3.81, 21.15], [-1.82, 5.65, 21.16], [-1.86, 3.73, 22.45], [-3.17, 5.58, 23.64], [-1.73, 7.63, 6.7], [-3.83, 9.2, 7.53], [-3.74, 7.44, 8.83], [-1.88, 9.3, 8.84], [-1.91, 7.4, 10.12], [-3.68, 9.4, 11.0], [-1.86, 7.46, 12.88], [-3.73, 9.32, 13.73], [-3.73, 7.46, 15.02], [-5.59, 5.59, 15.02], [-1.86, 7.46, 16.32], [-3.73, 9.32, 17.17], [-1.93, 7.55, 19.07], [-3.71, 9.35, 19.94], [-3.77, 7.39, 21.36], [-1.9, 9.3, 21.26], [-1.84, 7.42, 22.58], [-4.1, 9.05, 23.46], [-5.46, 7.63, 6.7], [-0.1, 1.75, 7.53], [-3.74, 11.16, 8.83], [1.84, 1.85, 8.84], [-5.64, 7.4, 10.12], [0.05, 1.94, 11.0], [-5.59, 7.46, 12.88], [0.0, 1.86, 13.73], [0.0, 0.0, 15.02], [1.86, 1.86, 15.02], [-5.59, 7.46, 16.32], [0.0, 1.86, 17.17], [-5.78, 7.28, 19.12], [0.04, 1.87, 19.91], [3.71, 3.7, 21.23], [1.8, 1.82, 21.32], [-5.64, 7.42, 22.49], [-0.04, 2.46, 23.62], [2.0, 3.9, 6.7], [-0.1, 5.47, 7.53], [-0.02, 3.71, 8.83], [1.84, 5.58, 8.84], [1.82, 3.67, 10.12], [0.05, 5.67, 11.0], [1.86, 3.73, 12.88], [0.0, 5.59, 13.73], [0.0, 3.73, 15.02], [1.86, 5.59, 15.02], [1.86, 3.73, 16.32], [0.0, 5.59, 17.17], [2.03, 3.58, 19.06], [0.01, 5.64, 19.9], [0.04, 3.78, 21.13], [-1.78, 1.93, 21.12], [1.8, 3.79, 22.57], [0.25, 5.73, 23.08], [-0.86, 2.21, 49.3], [-3.48, 4.82, 49.3], [-5.41, 7.73, 49.0], [-1.59, 4.09, 48.78], [-3.59, 6.77, 48.62], [1.09, 2.1, 48.62], [0.42, 4.22, 48.45], [-1.46, 6.1, 48.44], [2.83, 3.04, 48.1], [-2.64, 8.51, 48.09], [-0.81, 7.71, 47.77], [2.02, 4.87, 47.78], [-6.46, 6.68, 47.52], [-2.4, 3.29, 47.26], [0.52, 1.37, 47.01], [-4.32, 6.21, 47.01], [1.82, 4.89, 45.67], [-0.79, 7.51, 45.67], [-6.47, 6.67, 45.41], [-2.49, 3.19, 45.23], [-4.39, 5.9, 45.02], [0.22, 1.29, 45.02], [-0.54, 3.19, 44.65], [-2.5, 5.15, 44.65], [1.86, 2.06, 44.36], [-3.63, 7.54, 44.35], [-1.73, 6.78, 44.01], [1.1, 3.96, 44.01], [-3.65, 9.5, 43.8], [0.34, 6.02, 43.67], [3.25, 4.09, 43.4], [-1.6, 8.94, 43.41], [0.89, 3.96, 42.0], [-1.72, 6.57, 42.0], [-3.66, 9.48, 41.74], [0.32, 6.0, 41.6], [-1.6, 8.72, 41.39], [3.03, 4.08, 41.39], [-1.46, 2.26, 41.04], [-3.43, 4.23, 41.05], [0.93, 1.13, 40.7], [-4.56, 6.61, 40.69], [-2.66, 5.85, 40.35], [0.16, 3.03, 40.35], [-4.58, 8.57, 40.14], [-0.6, 5.09, 40.01], [2.32, 3.15, 39.74], [-2.54, 8.01, 39.75], [-0.05, 3.03, 38.34], [-2.66, 5.63, 38.33], [-4.6, 8.55, 38.07], [-0.62, 5.07, 37.94], [-2.54, 7.79, 37.73], [2.1, 3.15, 37.73], [1.33, 5.06, 37.38], [-0.63, 7.03, 37.39], [-0.0, 0.19, 37.04], [-5.49, 5.68, 37.02], [-3.6, 4.92, 36.69], [-0.77, 2.1, 36.69], [-5.51, 7.64, 36.48], [-1.53, 4.15, 36.35], [1.38, 2.22, 36.08], [-3.47, 7.07, 36.08], [-0.98, 2.09, 34.67], [-3.59, 4.7, 34.67], [-5.53, 7.61, 34.41], [-1.55, 4.13, 34.28], [-3.47, 6.86, 34.07], [1.17, 2.22, 34.07], [0.4, 4.12, 33.72], [-1.57, 6.09, 33.73], [2.79, 2.99, 33.38], [-2.7, 8.47, 33.36], [-0.8, 7.71, 33.03], [2.02, 4.89, 33.03], [-6.45, 6.7, 32.82], [-2.47, 3.22, 32.68], [0.45, 1.29, 32.42], [-4.4, 6.14, 32.42], [1.81, 4.89, 31.01], [-0.8, 7.5, 31.01], [-6.46, 6.68, 30.75], [-2.48, 3.2, 30.62], [-4.4, 5.92, 30.41], [0.23, 1.28, 30.4], [-0.52, 3.19, 30.09], [-2.5, 5.17, 30.09], [1.87, 2.05, 29.73], [-3.64, 7.55, 29.73], [-1.76, 6.81, 29.4], [1.12, 3.93, 29.4], [-3.62, 9.52, 29.16], [0.35, 6.03, 29.01], [3.26, 4.08, 28.74], [-1.6, 8.95, 28.74], [0.84, 3.9, 27.41], [-1.79, 6.53, 27.41], [-3.69, 9.45, 27.1], [0.31, 6.0, 26.96], [-1.53, 8.75, 26.67], [3.07, 4.16, 26.67], [-1.48, 2.23, 26.35], [-3.45, 4.21, 26.36], [0.98, 1.08, 25.99], [-4.62, 6.66, 25.98], [-2.54, 5.89, 25.78], [0.22, 3.15, 25.78], [-4.47, 8.67, 25.55], [-0.71, 4.97, 25.47], [2.21, 3.18, 25.12], [-2.51, 7.9, 25.12]], "largest_force_eV_per_A": 0.117}, "notes_on_the_results": {"warnings": ["The comparison with measurements had no search of the whole zone, and took every spin–orbit shift from r²SCAN, so it doesn't test how the edges of BiOF are found here."]}, "run_times": ["structure search with the learned potential PET-MAD and D3 (184 atoms): 327 s on 16 vCPUs (Intel Xeon).", "r²SCAN+rVV10 potentials and edges of a bulk crystal in our DFT code, 2 runs (6 to 16 atoms): 4 to 6 s each on 16 vCPUs (AMD EPYC).", "HSE06 band edges of a bulk crystal in our DFT code, 2 runs (6 to 16 atoms): 6 to 13 s each on 16 vCPUs (AMD EPYC).", "r²SCAN+rVV10 relaxation of a slab in our DFT code, 3 runs (72 to 184 atoms): 103 to 2,165 s each on 16 vCPUs (Intel Xeon).", "r²SCAN+rVV10 single point of a slab in our DFT code, 3 runs (72 to 184 atoms): 31 to 373 s each on 16 vCPUs (Intel Xeon).", "HSE06 band edges of BiOF, at listed points and over the zone, in our DFT code (6 atoms): 12 s on 16 vCPUs (AMD EPYC).", "HSE06 band edges of BiOF over the zone, without and with spin–orbit coupling, each started from r²SCAN, in our DFT code (6 atoms): 38 s on 16 vCPUs (Intel Xeon).", "HSE06 band edges of Ta₃N₅, at listed points and over the zone, in our DFT code (16 atoms): 20 s on 16 vCPUs (AMD EPYC)."]}